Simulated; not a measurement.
{"material": "I4₁/a SrMoO₄(112) on Pnma YF₃(101)", "family": "junctions of semiconductors and insulators", "design": {"substrate": "YF3", "film": "SrMoO4", "fit": 1}, "method": "One abrupt interface between two stoichiometric slabs in vacuum, at 0 K, with the film strained to the substrate. Indices are on the axes of each space group's standard setting. Each crystal was relaxed beforehand in r²SCAN+rVV10 in VASP. The learned potential PET-MAD ranked its faces and endings, and with D3 chose the arrangement, and but for magnetic metals and some other magnets set the film's thinning and inner displacements and each slab's far face, which DFT holds as they are. r²SCAN+rVV10 in our DFT code (PAW, 480 eV, dipole correction) relaxed up to 6 Å on each side of the interface, and the same atoms of each slab alone, for up to three pairs of endings. The values are those of the pair with the highest work of separation less the cost of its two cuts, which is the potential's less what the bare slabs gain in DFT. Band edges are those of the unstrained bulk crystals in HSE06, plus any spin–orbit shift from r²SCAN in VASP, lined up by the atoms' potentials in each slab's middle, and followed to the interface along any field there.", "check_against_measurements": {"summary": "The valence offsets were compared with published measurements on 103 pairs, whatever face was measured, and the conduction offsets on 40, many of them derived from measured gaps. They were 0.91 and 0.93 eV off (root mean square). Half of the valence offsets were within 0.38 eV, but 19 missed by over 1 eV, and the worst by 3.9 eV. Sorted afterwards, those with a face that is said to be made neutral by a partly filled plane, or with a warning of a field, did no better than predicting no change, and those with a gap of over 6 eV were about 1.2 eV off. The work and the dipole are unchecked. About a fifth of the library was added after this comparison: most of its magnets, ordered alloys and semimetals, every crystal of over 24 atoms, and those with Pr, Nd or a noble gas.", "properties": {"valence offset": {"bar": "missed, with a mean error in a change of 0.92 eV, against a bar of 0.35 and 1.76 for predicting no change", "least_change_taken_as_resolved": "0.95 eV"}, "conduction offset": {"bar": "missed, with a mean error in a change of 0.70 eV, against a bar of 0.35 and 1.42 for predicting no change", "least_change_taken_as_resolved": "0.95 eV"}}}, "known_limit": "Our DFT code often warns that a k-mesh, which is shifted off Γ, lacks the crystal's symmetry. For 107 bulk crystals with that warning, the HSE06 gaps were within 0.1 eV of VASP's. Its effect on the slabs is untested.", "warnings": ["Nothing tests how far the two crystals would react in time, or whether this interface could be grown. Other faces, endings or oxygen contents can give very different values."], "caution": "Some of these results are doubtful; see the notes after them.", "substrate": {"formula": "YF3", "space_group": "Pnma", "lattice_lengths_A": [6.37, 6.835, 4.34], "face": "(101)", "cells_in_the_ending": 1, "outer_planes_before_relaxing": "F, F at 0.6 Å, F₂ at 1.0 Å, Y at 1.3 Å (the cut goes through a plane of F₂, and leaves it partly filled, with F)", "on_the_relaxed_bare_face": "each element's outermost atom lies at a depth of 0.0 Å for F and 1.3 Å for Y", "hse06_gap_eV": 10.31, "r2scan_rvv10_gap_without_spin_orbit_coupling_eV": 8.72, "spin_orbit_coupling_included": true, "bare_ionisation_energy_eV": 10.91, "bare_electron_affinity_eV": 0.59}, "film": {"formula": "SrMoO4", "space_group": "I4_1/a", "lattice_lengths_A": [5.392, 5.392, 11.893], "face": "(112)", "cells_in_the_ending": 1, "outer_planes_before_relaxing": "O, O₂ at 1.0 Å, Sr₂Mo₂O at 1.7 Å, O at 2.0 Å (the cut goes through a plane of O₂, and leaves it partly filled, with O)", "on_the_relaxed_bare_face": "each element's outermost atom lies at a depth of 0.0 Å for O, 1.7 Å for Mo and 1.7 Å for Sr", "note": "The lattice lengths are the unstrained crystal's, and the bare levels the strained film's.", "hse06_gap_eV": 5.18, "r2scan_rvv10_gap_without_spin_orbit_coupling_eV": 4.1, "spin_orbit_coupling_included": true, "bare_ionisation_energy_eV": 8.3, "bare_electron_affinity_eV": 3.12}, "fit": "1 cell of SrMoO₄(112) on 1 of YF₃(101), with [11-1] along [010], in 52.7 Å² and 168 atoms; the film is strained by +1.1% and −3.2% in the plane and +1.2% along its normal", "values": {"valence_offset_eV": 2.15, "conduction_offset_eV": -2.98, "work_of_separation_J_per_m2": 0.96, "shortest_distance_across_A": 2.36, "interface_dipole_eV": -0.45, "alignment": "straddling (type I), with the lower conduction edge in SrMoO₄ and the higher valence edge in SrMoO₄"}, "standard_errors": {}, "definitions": {"valence_offset_eV": "The film's valence edge less the substrate's.", "conduction_offset_eV": "The film's conduction edge less the substrate's.", "work_of_separation_J_per_m2": "The energy to part the interface into two relaxed slabs, with the film still strained.", "shortest_distance_across_A": "The shortest distance between an atom of the substrate and one of the film.", "interface_dipole_eV": "How far joining raises the film's levels against the substrate's, from where a common vacuum level puts them."}, "search": ["the learned potential PET-MAD, with D3's dispersion, relaxed 32 placings, and has a work of separation of 0.94 J/m² for this one", "YF₃ ends, before relaxing and in one cell of its face, in F, F at 0.6 Å, F₂ at 1.0 Å, Y at 1.3 Å (the cut goes through a plane of F₂, and leaves it partly filled, with F)", "SrMoO₄ ends, before relaxing and in one cell of its face, in O, O₂ at 1.0 Å, Sr₂Mo₂O at 1.7 Å, O at 2.0 Å (the cut goes through a plane of O₂, and leaves it partly filled, with O)"], "other_endings": [], "bonding": "shortest distance across 2.36 Å (O–Y, the film's atom first); contacts within 1.17 times their covalent radii and 0.7 Å of both atoms' shortest: O–Y 3.8 per nm² at 2.36–2.37 Å, Sr–F 3.8 per nm² at 2.41–2.55 Å", "structure": {"cell_A": [[6.835, 0.0, 0.0], [0.0, 7.708, 0.0], [0.0, 0.0, 56.0]], "symbols": "F F F F Y Y F F F F Y Y F F F F F F F F Y Y F F F F Y Y F F F F F F F F Y Y F F F F Y Y F F F F F F F F Y Y F F F F Y Y F F F F F F F F Y Y F F F F Y Y F F F F F F F F Y Y F F F F Y Y F F F F O O O O Sr Sr Mo Mo O O O O O O O O Sr Sr Mo Mo O O O O O O O O Sr Sr Mo Mo O O O O O O O O Sr Sr Mo Mo O O O O O O O O Sr Sr Mo Mo O O O O O O O O Sr Sr Mo Mo O O O O", "substrate_atoms": 96, "positions_from_the_learned_potential_A": [[1.71, 5.77, 7.15], [1.71, 2.04, 7.69], [3.79, 0.32, 7.91], [6.47, 0.32, 7.91], [1.71, 4.05, 8.48], [1.71, 7.63, 8.58], [3.89, 3.42, 8.7], [6.36, 3.42, 8.7], [3.09, 5.75, 9.26], [0.33, 5.75, 9.26], [5.13, 1.41, 9.26], [5.13, 4.99, 9.88], [2.98, 1.25, 10.1], [0.44, 1.25, 10.1], [5.13, 7.21, 10.49], [1.71, 3.67, 10.67], [5.13, 2.98, 11.04], [1.71, 7.03, 11.37], [3.86, 5.31, 11.71], [6.39, 5.31, 11.71], [1.71, 1.48, 11.97], [1.71, 5.08, 12.49], [3.86, 0.91, 12.52], [6.39, 0.91, 12.52], [2.99, 3.23, 12.89], [0.43, 3.23, 12.89], [5.13, 6.76, 12.96], [5.13, 2.6, 13.41], [2.99, 6.51, 13.73], [0.43, 6.51, 13.73], [5.13, 4.8, 14.12], [1.71, 1.16, 14.28], [5.13, 0.53, 14.73], [1.71, 4.6, 14.89], [3.85, 2.89, 15.28], [6.4, 2.89, 15.28], [1.71, 6.79, 15.6], [1.71, 2.63, 16.05], [3.85, 6.17, 16.12], [6.4, 6.17, 16.12], [2.99, 0.78, 16.47], [0.43, 0.78, 16.47], [5.13, 4.32, 16.54], [5.13, 0.16, 16.99], [2.99, 4.06, 17.32], [0.43, 4.06, 17.32], [5.13, 2.35, 17.71], [1.71, 6.43, 17.86], [5.13, 5.79, 18.32], [1.71, 2.16, 18.47], [3.85, 0.45, 18.87], [6.4, 0.45, 18.87], [1.71, 4.35, 19.19], [1.71, 0.19, 19.64], [3.85, 3.72, 19.71], [6.4, 3.72, 19.71], [2.99, 6.05, 20.06], [0.43, 6.05, 20.06], [5.13, 1.88, 20.13], [5.13, 5.42, 20.58], [2.99, 1.62, 20.9], [0.43, 1.62, 20.9], [5.13, 7.62, 21.3], [1.71, 3.98, 21.45], [5.13, 3.35, 21.91], [1.71, 7.42, 22.06], [3.85, 5.71, 22.45], [6.4, 5.71, 22.45], [1.71, 1.91, 22.78], [1.71, 5.45, 23.21], [3.84, 1.29, 23.34], [6.39, 1.29, 23.3], [2.98, 3.61, 23.64], [0.44, 3.61, 23.64], [5.13, 7.14, 23.73], [5.13, 3.0, 24.18], [2.99, 6.88, 24.49], [0.45, 6.89, 24.47], [5.17, 5.18, 24.89], [1.64, 1.55, 25.07], [5.18, 0.81, 25.56], [1.69, 5.01, 25.74], [3.81, 3.33, 26.02], [6.44, 3.23, 26.03], [1.71, 7.26, 26.3], [1.71, 3.07, 26.92], [3.75, 6.44, 26.98], [6.52, 6.52, 26.97], [3.01, 1.19, 27.15], [0.52, 1.13, 27.48], [5.16, 4.58, 27.35], [5.09, 0.42, 27.89], [3.07, 4.16, 28.4], [0.4, 4.26, 28.25], [5.1, 2.55, 28.31], [5.23, 5.95, 29.04], [3.79, 5.69, 48.85], [0.73, 5.4, 47.99], [5.4, 3.57, 47.78], [1.13, 2.46, 47.57], [3.52, 2.19, 47.03], [0.26, 0.05, 47.1], [3.58, 5.95, 47.19], [0.17, 3.94, 47.2], [2.65, 7.5, 47.04], [5.17, 6.35, 46.48], [2.91, 4.49, 46.35], [5.62, 1.6, 45.69], [0.13, 4.24, 45.43], [2.77, 1.59, 44.74], [0.6, 7.45, 44.61], [3.16, 6.4, 44.17], [5.59, 5.85, 43.96], [2.15, 4.0, 43.93], [5.59, 2.0, 43.96], [2.17, 0.14, 43.91], [4.61, 3.46, 43.74], [0.34, 2.35, 43.25], [4.95, 0.59, 43.08], [0.79, 5.52, 42.45], [2.11, 0.45, 42.17], [4.78, 5.38, 41.54], [2.56, 3.61, 41.37], [5.14, 2.52, 40.92], [0.74, 2.01, 40.68], [4.16, 0.1, 40.68], [0.74, 5.86, 40.7], [4.15, 3.97, 40.67], [6.59, 7.3, 40.46], [2.34, 6.21, 40.0], [0.11, 4.45, 39.83], [2.78, 1.67, 39.2], [4.1, 4.3, 38.92], [6.77, 1.52, 38.29], [4.55, 7.46, 38.12], [0.3, 6.38, 37.67], [2.73, 5.87, 37.44], [6.15, 3.96, 37.43], [2.74, 2.0, 37.45], [6.14, 0.11, 37.42], [1.74, 3.45, 37.21], [4.33, 2.36, 36.75], [2.1, 0.59, 36.59], [4.77, 5.52, 35.95], [6.09, 0.45, 35.67], [1.93, 5.38, 35.04], [6.58, 3.59, 34.84], [2.27, 2.48, 34.42], [4.72, 2.0, 34.21], [1.28, 0.07, 34.22], [4.69, 5.83, 34.21], [1.33, 3.96, 34.16], [3.72, 7.32, 33.99], [6.29, 6.16, 33.53], [4.06, 4.37, 33.42], [6.76, 1.58, 32.69], [1.31, 4.3, 32.4], [3.91, 1.53, 31.84], [1.68, 7.32, 31.68], [4.26, 6.26, 31.49], [6.65, 5.85, 30.99], [3.36, 3.83, 30.91], [6.73, 1.99, 30.97], [3.32, 0.01, 31.13], [5.79, 3.49, 30.81], [1.49, 2.3, 30.33], [6.05, 0.59, 30.05], [3.3, 0.13, 29.39]], "relaxed_positions_A": [[1.71, 5.77, 7.15], [1.71, 2.04, 7.69], [3.79, 0.32, 7.91], [6.47, 0.32, 7.91], [1.71, 4.05, 8.48], [1.71, 7.63, 8.58], [3.89, 3.42, 8.7], [6.36, 3.42, 8.7], [3.09, 5.75, 9.26], [0.33, 5.75, 9.26], [5.13, 1.41, 9.26], [5.13, 4.99, 9.88], [2.98, 1.25, 10.1], [0.44, 1.25, 10.1], [5.13, 7.21, 10.49], [1.71, 3.67, 10.67], [5.13, 2.98, 11.04], [1.71, 7.03, 11.37], [3.86, 5.31, 11.71], [6.39, 5.31, 11.71], [1.71, 1.48, 11.97], [1.71, 5.08, 12.49], [3.86, 0.91, 12.52], [6.39, 0.91, 12.52], [2.99, 3.23, 12.89], [0.43, 3.23, 12.89], [5.13, 6.76, 12.96], [5.13, 2.6, 13.41], [2.99, 6.51, 13.73], [0.43, 6.51, 13.73], [5.13, 4.8, 14.12], [1.71, 1.16, 14.28], [5.13, 0.53, 14.73], [1.71, 4.6, 14.89], [3.85, 2.89, 15.28], [6.4, 2.89, 15.28], [1.71, 6.79, 15.6], [1.71, 2.63, 16.05], [3.85, 6.17, 16.12], [6.4, 6.17, 16.12], [2.99, 0.78, 16.47], [0.43, 0.78, 16.47], [5.13, 4.32, 16.54], [5.13, 0.16, 16.99], [2.99, 4.06, 17.32], [0.43, 4.06, 17.32], [5.13, 2.35, 17.71], [1.71, 6.43, 17.86], [5.13, 5.79, 18.32], [1.71, 2.16, 18.47], [3.85, 0.45, 18.87], [6.4, 0.45, 18.87], [1.71, 4.35, 19.19], [1.71, 0.19, 19.64], [3.85, 3.72, 19.71], [6.4, 3.72, 19.71], [2.99, 6.05, 20.06], [0.43, 6.05, 20.06], [5.13, 1.88, 20.13], [5.13, 5.42, 20.58], [2.99, 1.62, 20.9], [0.43, 1.62, 20.9], [5.13, 7.62, 21.3], [1.71, 3.98, 21.45], [5.13, 3.35, 21.91], [1.71, 7.42, 22.06], [3.85, 5.71, 22.45], [6.4, 5.71, 22.45], [1.71, 1.91, 22.78], [1.71, 5.44, 23.22], [3.84, 1.28, 23.34], [6.39, 1.29, 23.3], [2.98, 3.6, 23.63], [0.43, 3.61, 23.63], [5.14, 7.14, 23.73], [5.13, 2.98, 24.18], [2.99, 6.87, 24.49], [0.45, 6.89, 24.47], [5.17, 5.18, 24.89], [1.64, 1.55, 25.06], [5.17, 0.8, 25.55], [1.7, 5.01, 25.73], [3.81, 3.33, 26.01], [6.45, 3.22, 26.02], [1.72, 7.26, 26.3], [1.72, 3.06, 26.92], [3.75, 6.44, 26.97], [6.52, 6.52, 26.97], [3.02, 1.19, 27.14], [0.52, 1.13, 27.47], [5.17, 4.57, 27.33], [5.09, 0.41, 27.88], [3.09, 4.15, 28.38], [0.41, 4.26, 28.24], [5.1, 2.55, 28.28], [5.23, 5.94, 29.02], [3.79, 5.68, 48.84], [0.73, 5.4, 47.97], [5.39, 3.56, 47.76], [1.12, 2.45, 47.55], [3.51, 2.19, 47.01], [0.25, 0.04, 47.08], [3.57, 5.95, 47.17], [0.17, 3.94, 47.18], [2.65, 7.5, 47.02], [5.16, 6.35, 46.46], [2.9, 4.49, 46.34], [5.61, 1.59, 45.67], [0.12, 4.24, 45.41], [2.76, 1.58, 44.72], [0.59, 7.45, 44.6], [3.15, 6.39, 44.15], [5.58, 5.85, 43.94], [2.15, 3.99, 43.91], [5.58, 2.0, 43.94], [2.17, 0.13, 43.89], [4.6, 3.46, 43.72], [0.33, 2.34, 43.23], [4.95, 0.59, 43.06], [0.79, 5.51, 42.43], [2.1, 0.45, 42.15], [4.77, 5.37, 41.52], [2.55, 3.6, 41.35], [5.14, 2.52, 40.9], [0.73, 2.01, 40.67], [4.15, 0.1, 40.66], [0.74, 5.85, 40.68], [4.14, 3.96, 40.65], [6.58, 7.3, 40.44], [2.33, 6.21, 39.98], [0.1, 4.44, 39.82], [2.78, 1.66, 39.18], [4.09, 4.3, 38.9], [6.77, 1.52, 38.27], [4.54, 7.46, 38.1], [0.29, 6.37, 37.65], [2.72, 5.86, 37.42], [6.14, 3.95, 37.42], [2.73, 2.0, 37.44], [6.13, 0.11, 37.4], [1.74, 3.44, 37.19], [4.32, 2.35, 36.73], [2.09, 0.59, 36.57], [4.77, 5.51, 35.94], [6.09, 0.45, 35.65], [1.94, 5.37, 35.02], [6.57, 3.59, 34.82], [2.27, 2.48, 34.41], [4.72, 2.0, 34.2], [1.28, 0.07, 34.21], [4.68, 5.83, 34.19], [1.33, 3.95, 34.14], [3.72, 7.32, 33.98], [6.28, 6.17, 33.52], [4.05, 4.37, 33.4], [6.76, 1.58, 32.67], [1.3, 4.3, 32.4], [3.91, 1.54, 31.83], [1.68, 7.32, 31.67], [4.27, 6.27, 31.48], [6.64, 5.85, 30.97], [3.35, 3.84, 30.9], [6.72, 2.0, 30.95], [3.32, 0.01, 31.12], [5.79, 3.49, 30.79], [1.49, 2.3, 30.31], [6.05, 0.6, 30.04], [3.29, 0.12, 29.38]], "largest_force_eV_per_A": 0.045}, "notes_on_the_results": {"warnings": ["YF₃'s bare levels, and so the dipole, are those of its partly filled plane, and may be far from a real surface's. So may the line-up, where the crystals hardly bond.", "SrMoO₄'s bare levels, and so the dipole, are those of its partly filled plane, and may be far from a real surface's. So may the line-up, where the crystals hardly bond."]}, "run_times": ["structure search with the learned potential PET-MAD and D3 (168 atoms): 516 s on 16 vCPUs (AMD EPYC).", "r²SCAN+rVV10 potentials and edges of a bulk crystal in our DFT code, 2 runs (12 to 16 atoms): 5 to 10 s each on 16 vCPUs (AMD EPYC, Intel Xeon).", "HSE06 band edges of a bulk crystal in our DFT code, 2 runs (12 to 16 atoms): 9 to 11 s each on 16 vCPUs (AMD EPYC, Intel Xeon).", "r²SCAN+rVV10 relaxation of a slab in our DFT code, 3 runs (72 to 168 atoms): 32 to 190 s each on 16 vCPUs (AMD EPYC).", "r²SCAN+rVV10 single point of a slab in our DFT code, 3 runs (72 to 168 atoms): 54 to 279 s each on 16 vCPUs (AMD EPYC)."]}